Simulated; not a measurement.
{"material": "amorphous Si₇₂Mg₂₈ oxynitride with 34% N", "family": "silicate, aluminate and oxynitride glasses", "design": {"Al": 0, "Mg": 28, "Sr": 0, "La": 0, "Y": 0, "Sc": 0, "Ta": 0, "Ti": 0, "nitrogen": 34}, "nominal_atomic_percent": {"Si": 29.15, "Mg": 11.34, "O": 39.28, "N": 20.23}, "method": "One small cell of this glass, which a learned potential quenched from the melt. r²SCAN in the DFT code relaxed the atoms without spin, in a cell whose volume the potential had set, and HSE06 was run on the result. A gap lies between a cell's highest filled and lowest empty levels at Γ, so tail and defect states count. The formation energy is from the elements' crystals and O₂ and N₂ molecules, with no correction. The quench is many orders of magnitude faster than any real melt's, and the glass has no hydrogen or pores, so a deposited film may be denser or lighter. This composition may crystallise, unmix or lose nitrogen when it is really melted.", "check_against_measurements": "None of these values has been checked against measurements.", "atoms_in_the_cell": {"Mg": 9, "N": 16, "O": 31, "Si": 23}, "shows_crystalline_order": false, "formation_energy_ev_per_atom": -2.198, "r2scan_gap_ev": 3.796, "hse06_gap_ev": 4.709, "relaxation": {"converged": true, "steps": 8, "energy_change_ev": -0.133, "largest_force_left_ev_per_angstrom": 0.037}, "structure_from_the_learned_potential": {"cubic_cell_side_angstrom": 9.907, "positions_angstrom": {"Mg": [[9.582, 3.801, 3.733], [3.889, 6.449, 8.288], [3.766, 0.195, 7.38], [7.351, 1.728, 2.659], [9.781, 8.294, 6.286], [0.078, 2.532, 7.638], [6.227, 1.788, 5.997], [7.737, 8.987, 3.707], [2.774, 2.45, 9.12]], "N": [[6.618, 7.137, 3.464], [2.133, 8.712, 0.338], [7.964, 1.935, 7.157], [0.006, 2.427, 5.417], [5.882, 5.605, 1.081], [5.933, 3.038, 2.166], [7.115, 0.102, 9.117], [5.07, 8.415, 0.582], [0.74, 5.283, 4.834], [9.173, 7.575, 4.402], [8.277, 5.293, 2.966], [5.587, 5.323, 7.787], [7.841, 7.513, 0.752], [6.545, 3.109, 9.272], [1.614, 2.367, 0.911], [4.52, 2.645, 7.232]], "O": [[6.507, 7.734, 7.659], [1.705, 1.302, 3.467], [4.875, 2.389, 4.644], [7.614, 1.007, 4.544], [2.668, 5.943, 6.712], [0.277, 0.063, 5.427], [3.293, 8.225, 7.327], [3.817, 0.704, 9.24], [3.196, 6.396, 0.391], [1.198, 0.803, 8.324], [5.612, 0.096, 6.718], [2.794, 3.798, 5.292], [1.406, 6.974, 2.562], [3.598, 0.61, 1.901], [7.095, 9.812, 2.007], [4.098, 6.98, 2.663], [3.349, 3.208, 2.724], [9.138, 2.393, 2.284], [1.77, 7.79, 5.094], [9.775, 8.391, 8.634], [9.822, 0.236, 0.747], [4.435, 7.257, 5.177], [4.282, 3.832, 9.687], [5.04, 4.917, 4.02], [2.696, 1.258, 5.844], [8.153, 9.381, 6.513], [1.395, 3.907, 7.498], [8.387, 6.155, 8.281], [0.483, 6.461, 0.203], [9.039, 2.334, 9.514], [7.467, 5.913, 5.832]], "Si": [[6.792, 8.995, 0.634], [0.833, 9.561, 9.415], [5.277, 3.744, 8.256], [4.642, 6.824, 1.149], [6.966, 6.183, 7.389], [7.281, 6.261, 1.955], [0.012, 1.882, 0.965], [7.996, 6.333, 4.323], [1.758, 7.138, 0.972], [3.053, 7.38, 5.994], [4.828, 3.447, 3.334], [1.703, 4.7, 6.112], [9.032, 7.103, 9.456], [3.688, 2.6, 5.815], [0.784, 6.815, 4.094], [8.737, 1.091, 5.796], [1.228, 1.332, 4.994], [3.681, 9.573, 0.55], [5.73, 3.854, 0.727], [5.06, 6.536, 3.882], [2.566, 1.875, 2.197], [7.583, 1.82, 8.825], [6.831, 9.316, 7.515]]}}, "structure_relaxed_by_dft": {"cubic_cell_side_angstrom": 9.907, "positions_angstrom": {"Mg": [[9.612, 3.816, 3.703], [3.953, 6.499, 8.26], [3.719, 0.243, 7.413], [7.35, 1.717, 2.646], [9.72, 8.283, 6.334], [0.043, 2.611, 7.601], [6.226, 1.74, 5.977], [7.712, 8.999, 3.681], [2.824, 2.421, 9.175]], "N": [[6.637, 7.146, 3.452], [2.143, 8.711, 0.332], [7.951, 1.937, 7.136], [9.887, 2.427, 5.351], [5.894, 5.589, 1.11], [5.919, 3.019, 2.207], [7.115, 0.083, 9.09], [5.079, 8.388, 0.575], [0.736, 5.347, 4.827], [9.182, 7.613, 4.382], [8.301, 5.301, 2.966], [5.604, 5.281, 7.773], [7.86, 7.508, 0.746], [6.543, 3.062, 9.305], [1.631, 2.287, 0.924], [4.422, 2.633, 7.325]], "O": [[6.435, 7.716, 7.665], [1.667, 1.206, 3.472], [4.891, 2.46, 4.721], [7.614, 0.991, 4.543], [2.68, 5.98, 6.695], [0.279, 0.081, 5.567], [3.319, 8.251, 7.301], [3.868, 0.688, 9.278], [3.209, 6.372, 0.383], [1.268, 0.807, 8.331], [5.563, 0.093, 6.726], [2.783, 3.821, 5.298], [1.397, 6.969, 2.528], [3.62, 0.568, 1.926], [7.081, 9.814, 1.972], [4.096, 6.986, 2.656], [3.326, 3.14, 2.775], [9.127, 2.378, 2.261], [1.827, 7.831, 5.036], [9.788, 8.401, 8.614], [9.804, 0.213, 0.719], [4.481, 7.248, 5.192], [4.308, 3.848, 9.718], [5.001, 4.937, 3.99], [2.687, 1.293, 5.85], [8.084, 9.347, 6.497], [1.33, 3.987, 7.472], [8.397, 6.181, 8.255], [0.491, 6.452, 0.181], [9.063, 2.315, 9.49], [7.477, 5.945, 5.819]], "Si": [[6.804, 8.984, 0.605], [0.855, 9.577, 9.406], [5.276, 3.718, 8.289], [4.647, 6.799, 1.143], [6.958, 6.186, 7.375], [7.299, 6.261, 1.959], [0.015, 1.857, 0.958], [8.016, 6.355, 4.31], [1.767, 7.135, 0.949], [3.074, 7.405, 5.969], [4.802, 3.447, 3.36], [1.689, 4.75, 6.094], [9.048, 7.116, 9.44], [3.667, 2.644, 5.862], [0.8, 6.867, 4.074], [8.742, 1.091, 5.795], [1.214, 1.323, 5.006], [3.7, 9.553, 0.569], [5.743, 3.828, 0.766], [5.072, 6.553, 3.867], [2.557, 1.801, 2.231], [7.607, 1.803, 8.811], [6.782, 9.295, 7.5]]}}, "run_times": ["a learned potential's quench at 7 K/ps in LAMMPS, 4 melts to a run, 4 runs (398 to 403 atoms): 4,863 to 6,128 s each on 4 vCPUs (AMD EPYC).", "a learned potential's quench of 6 small cells in LAMMPS (79 atoms): 305 s on 4 vCPUs (AMD EPYC).", "r²SCAN relaxation, 6 runs (79 atoms): 28 to 68 s each on 16 vCPUs (AMD EPYC, Intel Xeon).", "r²SCAN single point, 6 runs (79 atoms): 6 to 17 s each on 16 vCPUs (AMD EPYC, Intel Xeon).", "HSE06 single point, 6 runs (79 atoms): 12 to 31 s each on 16 vCPUs (AMD EPYC, Intel Xeon)."]}